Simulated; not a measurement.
{"material": "P6₃/mmc AuSn(0001) on F-43m AlSb(111)B", "family": "metals on semiconductors and insulators", "design": {"substrate": "AlSb", "film": "AuSn", "fit": 1}, "method": "One abrupt interface between two stoichiometric slabs in vacuum, at 0 K, with the film strained to the substrate. Indices are on the axes of each space group's standard setting. Each crystal was relaxed beforehand in r²SCAN+rVV10 in VASP. The learned potential PET-MAD ranked its faces and endings, and with D3 chose the arrangement, and but for magnetic metals and some other magnets set the film's thinning and inner displacements and each slab's far face, which DFT holds as they are. r²SCAN+rVV10 in our DFT code (PAW, 480 eV, dipole correction) relaxed up to 6 Å on each side of the interface, and the same atoms of each slab alone, for up to three pairs of endings. The values are those of the pair with the highest work of separation less the cost of its two cuts, which is the potential's less what the bare slabs gain in DFT. That pair's bare film is then compared, by its shape, with a table, made once beforehand, of the substrates that this library's calculations relaxed for the same cut of its face. Here the most like of them lies clearly above the lowest in a cell that tiles this one, of those with no more paired anions. So the film is also started from that lowest slab, strained to fit, and relaxed and run in the same way as the search's. It ends 0.20 J/m² lower, so the work of separation, the film's bare levels and the dipole are that film's. Band edges are those of the unstrained bulk crystals in HSE06, plus any spin–orbit shift, lined up by the atoms' potentials in each slab's middle, and followed to the interface along any field there. The spin–orbit shifts of AlSb are from r²SCAN in VASP.", "check_against_measurements": {"summary": "The barriers were compared with published measurements on 249 pairs, whatever face was measured and with a pair's two barriers related by its measured gap, and were 0.45 eV off for electrons and 0.53 for holes (root mean square), with the largest misses on wide gaps. Their differences between two substrates under one metal beat predicting none, though for electrons only narrowly without the gaps of over 5 eV, but those between two metals on one substrate didn't: they were 0.44 eV off against 0.38, though 70% of those measured at 0.2 eV or more had the right sign. The works were compared with those of 62 pairs, mostly from liquid drops on ceramics or glass and then raised by 28% (the median by which the solid metals' calculated surface energies exceed their liquids' measured surface tensions), and were 0.76 J/m² too high on average, most of all on nitrides, SiC and diamond, and their differences were worse than predicting none (1.04 against 0.54 J/m²). The dipole is unchecked. Where two metals' barriers were calculated to differ by 0.65 eV or more, the measured difference was typically a third of that, so a ranking of metals is the calculation's, and may not hold in real contacts. The 25 electron barriers that were calculated at 0.6 eV or less, with 1.5 eV or more for holes, were 0.5 eV too low on average. About a fifth of the library was added after this comparison: most of its magnets, ordered alloys and semimetals, every crystal of over 24 atoms, and those with Pr, Nd or a noble gas. Eleven electron barriers with those metals, seven of them Cr's, were then 0.77 eV off, or 0.43 without Cr on BN, which was 2.2 eV too low. Three more were stopped unfinished.", "properties": {"electron barrier": {"bar": "missed, with an error in a change of substrate of 0.63 eV, against a bar of 0.40 and 1.31 for predicting no change", "least_change_taken_as_resolved": "0.65 eV"}, "hole barrier": {"bar": "missed, with an error in a change of substrate of 0.80 eV, against a bar of 0.40 and 1.71 for predicting no change", "least_change_taken_as_resolved": "0.8 eV"}}, "failed": {"a barrier's change between two metals on one substrate": "an error of 0.44 eV, against a bar of 0.40 and 0.38 for predicting no change", "work of separation": "an error in a change of 1.04 J/m², against a bar of 0.45 and 0.54 for predicting no change"}}, "known_limit": "Against measurements of liquid metals on crystals with a gap, this method's works of separation did worse than predicting no change. They are those of ideal, clean faces, and can be many times the measured ones, above all on diamond, SiC and nitrides. Our DFT code often warns that a k-mesh, which is shifted off Γ, lacks the crystal's symmetry. For 107 bulk crystals with that warning, the HSE06 gaps were within 0.1 eV of VASP's. Its effect on the slabs is untested.", "warnings": ["Nothing tests how far the two crystals would react in time, or whether this interface could be grown. Other faces, endings or oxygen contents can give very different values."], "caution": "Some of these results are doubtful; see the notes after them.", "substrate": {"formula": "AlSb", "space_group": "F-43m", "lattice_lengths_A": [6.165, 6.165, 6.165], "face": "(111)B", "cells_in_the_ending": 4, "outer_planes_before_relaxing": "Al, Sb₄ at 2.7 Å", "on_the_relaxed_bare_face": "each element's outermost atom lies at a depth of 0.0 Å for Al and 0.8 Å for Sb", "hse06_gap_eV": 1.55, "r2scan_rvv10_gap_without_spin_orbit_coupling_eV": 1.45, "spin_orbit_coupling_included": true, "bare_ionisation_energy_eV": 4.82, "bare_electron_affinity_eV": 3.27}, "film": {"formula": "AuSn", "space_group": "P6_3/mmc", "lattice_lengths_A": [4.334, 4.334, 5.586], "face": "(0001)", "cells_in_the_ending": 1, "outer_planes_before_relaxing": "Au, Sn at 1.4 Å, Au at 2.8 Å", "on_the_relaxed_bare_face": "each element's outermost atom lies at a depth of 0.0 Å for Sn and 0.9 Å for Au", "note": "The lattice lengths are the unstrained crystal's, and the bare levels the strained film's.", "bare_work_function_eV": 4.14}, "fit": "4 cells of AuSn(0001) on 4 of AlSb(111)B, with [2-1-10] along [10-1], in 65.8 Å² and 96 atoms; the film is strained by +0.6% and +0.6% in the plane and −0.1% along its normal", "values": {"electron_barrier_eV": 0.81, "hole_barrier_eV": 0.75, "work_of_separation_J_per_m2": 1.2, "shortest_distance_across_A": 2.5, "interface_dipole_eV": 0.07}, "standard_errors": {}, "definitions": {"electron_barrier_eV": "The substrate's conduction edge less the Fermi level.", "hole_barrier_eV": "The Fermi level less the substrate's valence edge.", "work_of_separation_J_per_m2": "The energy to part the interface into two relaxed slabs, with the film still strained.", "shortest_distance_across_A": "The shortest distance between an atom of the substrate and one of the film.", "interface_dipole_eV": "How far joining raises the film's levels against the substrate's, from where a common vacuum level puts them."}, "search": ["the learned potential PET-MAD, with D3's dispersion, relaxed 64 placings of 4 pairs of endings, and has a work of separation of 1.42 J/m² for this one, against its own bare slabs", "AlSb(111)B is made neutral by a partly filled outer plane, and ends, before relaxing and in 4 cells of its face, in Al, Sb₄ at 2.7 Å", "AuSn ends, before relaxing and in one cell of its face, in Au, Sn at 1.4 Å, Au at 2.8 Å"], "other_endings": ["with AlSb ending in Sb₃, Al₄ at 0.9 Å, the search's own cells rank 0.29 J/m² behind in the same DFT, and that pair was taken no further", "with AuSn ending in Sn, Au at 1.4 Å, Sn at 2.8 Å, the search's own cells rank 0.48 J/m² behind in the same DFT, and that pair was taken no further"], "bonding": "shortest distance across 2.50 Å (Au–Al, the film's atom first); contacts within 1.17 times their covalent radii and 0.7 Å of both atoms' shortest: Au–Al 4.6 per nm² at 2.50 Å, Au–Sb 6.1 per nm² at 2.60–2.63 Å", "structure": {"cell_A": [[8.719, 0.0, 0.0], [4.359, 7.551, 0.0], [0.0, 0.0, 50.4]], "symbols": "Al Al Al Sb Sb Sb Sb Al Al Al Al Sb Sb Sb Sb Al Al Al Al Sb Sb Sb Sb Al Al Al Al Sb Sb Sb Sb Al Al Al Al Sb Sb Sb Sb Al Al Al Al Sb Sb Sb Sb Al Al Al Al Sb Sb Sb Sb Al Sn Au Sn Au Sn Au Sn Au Sn Au Sn Au Sn Au Sn Au Sn Au Sn Au Sn Au Sn Au Sn Au Sn Au Sn Au Sn Au Sn Au Sn Au Sn Au Sn Au", "substrate_atoms": 56, "positions_from_the_learned_potential_A": [[10.74, 6.19, 7.06], [8.72, 2.7, 7.06], [6.7, 6.19, 7.05], [4.36, 7.54, 7.15], [2.45, 3.62, 7.01], [4.37, 0.29, 7.01], [6.29, 3.62, 7.01], [0.01, 0.01, 9.85], [2.19, 3.78, 9.7], [4.37, 0.0, 9.7], [6.55, 3.78, 9.7], [2.21, 1.27, 10.66], [4.37, 5.02, 10.66], [6.53, 1.27, 10.66], [8.73, 5.04, 10.64], [2.18, 1.26, 13.32], [4.36, 5.03, 13.32], [6.54, 1.26, 13.32], [8.72, 5.03, 13.32], [4.36, 2.52, 14.21], [6.54, 6.29, 14.21], [8.72, 2.52, 14.21], [10.9, 6.29, 14.21], [4.36, 2.52, 16.88], [6.54, 6.29, 16.88], [8.72, 2.52, 16.88], [10.9, 6.29, 16.88], [6.54, 3.78, 17.77], [8.72, 7.55, 17.77], [10.9, 3.78, 17.77], [0.0, 0.0, 17.77], [6.54, 3.78, 20.44], [8.72, 7.55, 20.44], [10.9, 3.78, 20.44], [0.0, 0.0, 20.44], [8.72, 5.03, 21.33], [6.54, 1.26, 21.33], [4.36, 5.03, 21.33], [2.18, 1.26, 21.33], [8.72, 5.03, 24.0], [6.54, 1.26, 24.0], [4.36, 5.03, 24.0], [2.18, 1.26, 24.0], [10.9, 6.29, 24.89], [8.72, 2.52, 24.83], [6.54, 6.29, 24.9], [4.36, 2.51, 24.9], [10.88, 6.29, 27.55], [8.79, 2.46, 27.45], [6.61, 6.29, 27.56], [4.39, 2.43, 27.56], [4.38, 7.49, 28.42], [2.23, 3.77, 28.41], [8.74, 7.52, 28.53], [6.57, 3.75, 28.39], [8.58, 2.63, 30.43], [2.1, 1.33, 43.39], [10.82, 3.85, 42.23], [4.28, 2.59, 40.79], [10.82, 3.85, 39.37], [2.11, 1.33, 37.97], [10.83, 3.85, 36.57], [4.28, 2.61, 35.2], [10.88, 3.87, 33.78], [2.15, 1.31, 32.52], [10.71, 3.81, 31.05], [6.46, 1.33, 43.39], [6.46, 3.85, 42.23], [8.64, 2.59, 40.79], [6.46, 3.85, 39.37], [6.47, 1.33, 37.97], [6.47, 3.85, 36.57], [8.64, 2.59, 35.14], [6.39, 3.89, 33.78], [6.44, 1.32, 32.52], [6.45, 3.84, 31.05], [4.28, 5.11, 43.39], [8.64, 0.07, 42.23], [6.46, 6.36, 40.79], [8.64, 0.07, 39.37], [4.29, 5.11, 37.97], [8.65, 0.07, 36.57], [6.44, 6.36, 35.2], [8.65, 0.02, 33.79], [4.24, 5.14, 32.19], [8.64, 0.19, 31.05], [8.64, 5.11, 43.39], [4.28, 0.07, 42.23], [10.82, 6.36, 40.79], [4.28, 0.07, 39.37], [8.65, 5.11, 37.97], [4.29, 0.07, 36.57], [10.85, 6.35, 35.19], [4.29, 0.07, 33.86], [8.63, 5.13, 32.53], [4.3, 0.06, 31.14]], "relaxed_positions_A": [[10.74, 6.19, 7.06], [8.72, 2.7, 7.06], [6.7, 6.19, 7.05], [4.36, 7.54, 7.15], [2.45, 3.62, 7.01], [4.37, 0.29, 7.01], [6.29, 3.62, 7.01], [0.01, 0.01, 9.85], [2.19, 3.78, 9.7], [4.37, 0.0, 9.7], [6.55, 3.78, 9.7], [2.21, 1.27, 10.66], [4.37, 5.02, 10.66], [6.53, 1.27, 10.66], [8.73, 5.04, 10.64], [2.18, 1.26, 13.32], [4.36, 5.03, 13.32], [6.54, 1.26, 13.32], [8.72, 5.03, 13.32], [4.36, 2.52, 14.21], [6.54, 6.29, 14.21], [8.72, 2.52, 14.21], [10.9, 6.29, 14.21], [4.36, 2.52, 16.88], [6.54, 6.29, 16.88], [8.72, 2.52, 16.88], [10.9, 6.29, 16.88], [6.54, 3.78, 17.77], [8.72, 7.55, 17.77], [10.9, 3.78, 17.77], [0.0, 0.0, 17.77], [6.54, 3.78, 20.44], [8.72, 7.55, 20.44], [10.9, 3.78, 20.44], [0.0, 0.0, 20.44], [8.72, 5.03, 21.33], [6.54, 1.26, 21.33], [4.36, 5.03, 21.33], [2.18, 1.26, 21.33], [8.72, 5.03, 24.0], [6.54, 1.26, 24.0], [4.36, 5.03, 24.0], [2.18, 1.26, 24.0], [10.9, 6.29, 24.89], [8.72, 2.52, 24.84], [6.54, 6.29, 24.9], [4.36, 2.52, 24.89], [10.85, 6.32, 27.57], [8.7, 2.51, 27.49], [6.57, 6.32, 27.58], [4.34, 2.47, 27.57], [4.34, 7.54, 28.42], [2.17, 3.79, 28.41], [8.71, 7.55, 28.52], [6.51, 3.78, 28.41], [8.66, 2.6, 30.66], [2.15, 1.33, 43.38], [10.87, 3.85, 42.23], [4.33, 2.59, 40.79], [10.87, 3.85, 39.36], [2.16, 1.33, 37.96], [10.87, 3.85, 36.57], [4.35, 2.62, 35.16], [10.91, 3.86, 33.77], [2.16, 1.29, 32.46], [10.81, 3.81, 31.04], [6.51, 1.33, 43.38], [6.51, 3.85, 42.23], [8.69, 2.59, 40.79], [6.51, 3.85, 39.36], [6.52, 1.33, 37.96], [6.52, 3.85, 36.57], [8.71, 2.6, 35.1], [6.45, 3.86, 33.77], [6.43, 1.28, 32.51], [6.49, 3.78, 31.05], [4.33, 5.11, 43.38], [8.69, 0.08, 42.23], [6.51, 6.37, 40.79], [8.69, 0.07, 39.36], [4.34, 5.11, 37.96], [8.7, 0.08, 36.57], [6.49, 6.35, 35.14], [8.68, 0.0, 33.77], [4.3, 5.11, 32.22], [8.63, 0.13, 31.04], [8.69, 5.11, 43.38], [4.33, 0.08, 42.23], [10.87, 6.37, 40.79], [4.33, 0.07, 39.36], [8.7, 5.11, 37.96], [4.34, 0.08, 36.57], [10.91, 6.36, 35.16], [4.3, 0.05, 33.83], [8.66, 5.12, 32.48], [4.31, 0.04, 31.12]], "largest_force_eV_per_A": 0.02}, "notes_on_the_results": {"warnings": ["Alone, the slab of AlSb has states deep in its gap, as a face that isn't fully reconstructed does. Its bare levels, the dipole and the work may therefore be far from a real surface's, and so may the line-up where the crystals hardly bond.", "The joined cell has rearranged, moving an atom of Al in AlSb by 2.5 Å, and another search could end elsewhere.", "Alone, the slab of AlSb has rearranged, moving an atom of Al by 3.0 Å. Its bare levels are that slab's, and the work is measured against it.", "Alone, the slab of AuSn has rearranged, moving an atom of Au by 2.9 Å. Its bare levels are that slab's, and the work is measured against it.", "The joined cell is the search's own, and wasn't started again from the lower bare film, so it may not be the lowest. A lower one would have a higher work, and could have another line-up and dipole.", "The comparison with measurements had each search's own bare slabs and joined cell, so it doesn't test a work that is found this way."]}, "run_times": ["structure search with the learned potential PET-MAD and D3 (96 atoms): 235 s on 16 vCPUs (Intel Xeon).", "r²SCAN+rVV10 potentials and edges of a bulk crystal in our DFT code (2 atoms): 8 s on 16 vCPUs (AMD EPYC).", "HSE06 band edges of a bulk crystal in our DFT code (2 atoms): 15 s on 16 vCPUs (AMD EPYC).", "r²SCAN+rVV10 relaxation of a slab in our DFT code, 7 runs (40 to 96 atoms): 33 to 281 s each on 16 vCPUs (AMD EPYC, Intel Xeon).", "r²SCAN+rVV10 single point of a slab in our DFT code, 7 runs (40 to 96 atoms): 36 to 376 s each on 16 vCPUs (AMD EPYC, Intel Xeon).", "r²SCAN+rVV10 relaxation of the film that starts from the table's slab in our DFT code (40 atoms): 57 s on 16 vCPUs (Intel Xeon).", "r²SCAN+rVV10 single point of the film that starts from the table's slab in our DFT code (40 atoms): 94 s on 16 vCPUs (Intel Xeon).", "HSE06 band edges of AlSb, at listed points and over the zone, in our DFT code (2 atoms): 10 s on 16 vCPUs (AMD EPYC)."]}